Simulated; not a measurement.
{"formula": "RbMnAtO6", "space_group": "P312", "property": "Bader charges", "method": {"name": "r²SCAN, with Bader's analysis of the density", "program": "our DFT code", "known_error": "In our tests on over 100 crystals, our DFT code's and VASP's mean charges of an element differed by 0.01 e in the median, and by about 0.3 e at most, in perchlorates, where our DFT code's match a calculation with all the electrons."}, "notes": ["A Bader charge is not an oxidation state: in a salt it's usually smaller, and in an alloy it also counts how the atoms share the space.", "Our own script averages the atoms' charges, and gives any maximum of the density on a bond between two like atoms of a non-metal or metalloid to those atoms.", "The values leave out spin–orbit coupling.", "The remaining notes are on the crystal's structure and ground state.", "Nearly all the compounds of At from which the hull is built are copies of like elements' compounds, so a missing competing phase is likelier than usual.", "Spin–orbit coupling, left out unless a result names it, is strong in At. In our r²SCAN tests it raised four astatides' formation energies by 0.2 eV per At atom, lowered KAtF₄'s by as much, and narrowed the astatides' gaps by up to 0.9 eV.", "r²SCAN can choose the wrong magnetic order, or give one to a crystal that really has none."], "caution": "The crystal's structure or ground state is in some doubt; see the notes after the results.", "structure": {"cell": {"a": 5.182, "c": 6.407}, "sites": [["Rb", "1a", 0, 0, 0], ["Mn", "1d", "1/3", "2/3", 0.5], ["At", "1f", "2/3", "1/3", 0.5], ["O", "6l", 0.3733, -0.0167, 0.6716]], "relaxed_in": "r²SCAN", "starting_structure": "a guess, made by putting other elements into another crystal's structure, with its cell estimated from like compounds, by learned potentials and a fit to DFT's volumes"}, "values": {"mean_charges_e": {"Rb": 0.91, "Mn": 1.98, "At": 3.23, "O": -1.02}, "mean_basin_volumes_Å3": {"Rb": 27.2, "Mn": 6.7, "At": 12.0, "O": 15.8}}, "ground_state": {"method": "r²SCAN", "program": "our DFT code", "energy_above_hull_meV_per_atom": 126, "magnetic_order": "antiferromagnetic"}, "notes_on_the_results": {"notes": ["The basins leave out 6% of the cell, where the density is under 0.001 electrons per bohr³.", "The remaining notes are on the crystal's structure and ground state.", "A non-collinear magnetic order, of which none was calculated, is likely to be lower.", "Without a U, the gap in r²SCAN of a compound with moments on an open d shell can be several times too narrow."]}, "run_times": {"this_property": ["Our DFT code, r²SCAN single point with Bader charges (18 atoms, 192 k-points, spin-polarised): 72 s on 16 vCPUs (Intel Xeon)."]}}